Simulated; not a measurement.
{"series": "Ordered monolayers: R–SO₃H → RSO₃* + H*; bare rutile GeO₂(110); 3.74 molecules per nm²", "what_changes": "the tail", "about": "These values are gathered from the members' own records, and the series may have further members that aren't given here. A pair of members is compared in the methods that have both. The methods disagree on it if two put it in opposite orders, each by more than any stated margin, and it's otherwise too close to tell if one is within that margin. Signs are counted likewise. A percentage is null where the mean size is within the margin. Agreement between methods doesn't show that they're right.", "quantities": [{"quantity": "the energy of the equation, per molecule, in eV", "members": [{"member": "R = phenyl", "rev-vdW-DF2": -2.25, "r²SCAN+rVV10": -2.68, "optB88-vdW": -2.53, "BEEF-vdW": -1.64}, {"member": "R = octyl", "rev-vdW-DF2": -2.52, "r²SCAN+rVV10": -2.87, "optB88-vdW": -2.93, "BEEF-vdW": -1.94}, {"member": "R = 1H,1H,2H,2H-perfluorodecyl", "rev-vdW-DF2": -2.56, "r²SCAN+rVV10": -3.09, "optB88-vdW": -3.19, "BEEF-vdW": -2.27}, {"member": "R = dodecyl", "rev-vdW-DF2": -2.88, "r²SCAN+rVV10": -3.28, "optB88-vdW": -3.44, "BEEF-vdW": -2.17}, {"member": "R = octadecyl", "rev-vdW-DF2": -3.35, "r²SCAN+rVV10": -3.74, "optB88-vdW": -4.11, "BEEF-vdW": -2.57}], "agreement": {"margin": 0.1, "r²SCAN+rVV10 against rev-vdW-DF2": {"on_each_member's_sign": {"agree": 5, "disagree": 0}, "on_each_pair's_order": {"agree": 9, "disagree": 0, "too_close_to_tell": 1}, "mean_difference": -0.42, "mean_absolute_difference_as_percent_of_the_mean_size": 15.5, "mean_absolute_difference_in_changes_between_members_as_percent_of_their_mean_size": 15.6}, "optB88-vdW against rev-vdW-DF2": {"on_each_member's_sign": {"agree": 5, "disagree": 0}, "on_each_pair's_order": {"agree": 9, "disagree": 0, "too_close_to_tell": 1}, "mean_difference": -0.528, "mean_absolute_difference_as_percent_of_the_mean_size": 19.5, "mean_absolute_difference_in_changes_between_members_as_percent_of_their_mean_size": 46.1}, "BEEF-vdW against rev-vdW-DF2": {"on_each_member's_sign": {"agree": 5, "disagree": 0}, "on_each_pair's_order": {"agree": 8, "disagree": 0, "too_close_to_tell": 2}, "mean_difference": 0.594, "mean_absolute_difference_as_percent_of_the_mean_size": 21.9, "mean_absolute_difference_in_changes_between_members_as_percent_of_their_mean_size": 43.4}}}, {"quantity": "the change of work function, in eV"}]}